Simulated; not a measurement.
{"series": "The (213) twin boundary in C11b crystals", "what_changes": "the crystal", "about": "These values are gathered from the members' own records, and the series may have further members that aren't given here. A pair of members is compared in the methods that have both. The methods disagree on it if two put it in opposite orders, each by more than any stated margin, and it's otherwise too close to tell if one is within that margin. Signs are counted likewise. A percentage is null where the mean size is within the margin. Agreement between methods doesn't show that they're right.", "quantities": [{"quantity": "the boundary's energy, in J/m²", "methods_and_checks": ["DFT at 0 K in the DFT code, on the lowest form that a search with potentials found, but for any that was set aside. r²SCAN relaxed it, and PBEsol and RPBE are single points, scaled to their own bulk volumes. The boundary has the crystal's own composition. The parted faces keep the boundary's repeat, with no larger reconstruction, and may keep part of the boundary. A larger repeat or a further search may find a weaker cut. Our energies of conducting compounds' boundaries have no lab check, as we found no usable measurement."], "members": [{"member": "MoSi2", "r²SCAN": 1.096, "PBEsol": 1.014, "RPBE": 0.947}, {"member": "WSi2", "r²SCAN": 1.107, "PBEsol": 1.009, "RPBE": 0.941}], "agreement": {"margin": 0.02, "all methods": {"on_each_member's_sign": {"agree": 2, "disagree": 0}, "on_each_pair's_order": {"agree": 0, "disagree": 0, "too_close_to_tell": 1}}, "PBEsol against r²SCAN": {"on_each_member's_sign": {"agree": 2, "disagree": 0}, "on_each_pair's_order": {"agree": 0, "disagree": 0, "too_close_to_tell": 1}, "mean_difference": -0.09, "mean_absolute_difference_as_percent_of_the_mean_size": 8.2, "mean_absolute_difference_in_changes_between_members_as_percent_of_their_mean_size": null}, "RPBE against r²SCAN": {"on_each_member's_sign": {"agree": 2, "disagree": 0}, "on_each_pair's_order": {"agree": 0, "disagree": 0, "too_close_to_tell": 1}, "mean_difference": -0.158, "mean_absolute_difference_as_percent_of_the_mean_size": 14.3, "mean_absolute_difference_in_changes_between_members_as_percent_of_their_mean_size": null}}}, {"quantity": "the work of separation, in J/m²", "methods_and_checks": ["DFT at 0 K in the DFT code, on the lowest form that a search with potentials found, but for any that was set aside. r²SCAN relaxed it, and PBEsol and RPBE are single points, scaled to their own bulk volumes. The boundary has the crystal's own composition. The parted faces keep the boundary's repeat, with no larger reconstruction, and may keep part of the boundary. A larger repeat or a further search may find a weaker cut. Our energies of conducting compounds' boundaries have no lab check, as we found no usable measurement."], "members": [{"member": "MoSi2", "r²SCAN": 3.96, "PBEsol": 4.4, "RPBE": 3.45}, {"member": "WSi2", "r²SCAN": 4.24, "PBEsol": 4.62, "RPBE": 3.68}], "agreement": {"margin": 0.04, "all methods": {"on_each_member's_sign": {"agree": 2, "disagree": 0}, "on_each_pair's_order": {"agree": 1, "disagree": 0}}, "PBEsol against r²SCAN": {"on_each_member's_sign": {"agree": 2, "disagree": 0}, "on_each_pair's_order": {"agree": 1, "disagree": 0}, "mean_difference": 0.41, "mean_absolute_difference_as_percent_of_the_mean_size": 10.0, "mean_absolute_difference_in_changes_between_members_as_percent_of_their_mean_size": 21.4}, "RPBE against r²SCAN": {"on_each_member's_sign": {"agree": 2, "disagree": 0}, "on_each_pair's_order": {"agree": 1, "disagree": 0}, "mean_difference": -0.535, "mean_absolute_difference_as_percent_of_the_mean_size": 13.0, "mean_absolute_difference_in_changes_between_members_as_percent_of_their_mean_size": 17.9}}}, {"quantity": "the excess volume, in Å³/Å²", "methods_and_checks": ["DFT at 0 K in the DFT code, on the lowest form that a search with potentials found, but for any that was set aside. r²SCAN relaxed it, and PBEsol and RPBE are single points, scaled to their own bulk volumes. The boundary has the crystal's own composition. The parted faces keep the boundary's repeat, with no larger reconstruction, and may keep part of the boundary. A larger repeat or a further search may find a weaker cut. Our energies of conducting compounds' boundaries have no lab check, as we found no usable measurement."], "members": [{"member": "MoSi2", "r²SCAN": 0.08}, {"member": "WSi2", "r²SCAN": 0.09}]}]}